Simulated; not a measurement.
{"series": "Wet etching by water, helped by NH₃, with 3 further water molecules: Si(OH)₃ bound to a glass's dopant through O", "what_changes": "the group that leaves", "about": "These values are gathered from the members' own records, and the series may have further members that aren't given here. A pair of members is compared in the methods that have both. The methods disagree on it if two put it in opposite orders, each by more than any stated margin, and it's otherwise too close to tell if one is within that margin. Signs are counted likewise. A percentage is null where the mean size is within the margin. Agreement between methods doesn't show that they're right.", "quantities": [{"quantity": "the free-energy barrier at 25 °C, in kJ/mol, as the largest rise from the separate reactants, their complex or an intermediate", "methods_and_checks": ["Each cluster is a free molecule, whose name gives the bond that breaks after a dash, or as atoms 1 and 2 of its SMILES, and one step's rate isn't a film's etch rate. The functionals' values are def2-TZVPD single points by PySCF 2.15.1, in SMD water unless another continuum is named, on B3LYP-D4's structures, which a learned potential proposed, and with B3LYP-D4's vibrations. Any CCSD(T) is Psi4 1.11's DLPNO, with MP2's correction to the basis limit and ωB97M-V's solvation. The separate reactants are the cluster alone, and the etchant with its waters, each at 1 mol/L but for water, which is pure. Every method's barrier is along the path whose top is the lowest found by ωB97M-V, though it may start from a minimum beside that path, and every method's highest free energy is on that same path, which needn't be the lowest by the other methods. These calculations missed their check against measurements. ωB97M-V's barriers are 13 kJ/mol (17%) off on average for molecules in water, and order 49 of 53 clearly different pairs rightly, but its differences are about as far off as the measured ones are large. Against films' etch rates it's 27 kJ/mol (30%) off for Si, Ge and their compounds, and 44 (54%) too low for metals' oxides. It orders only 24 of 35 clear pairs of films rightly, and wrongly makes nitride faster than silica in dilute HF, and Ge slower than Si in H₂O₂.", "Water's own path also runs in such a bath, so a barrier above water's doesn't mean that this etchant slows the step."], "members": [{"member": "Si(OH)₃–OSi(OH)₃", "note": "Associative.", "ωB97M-V": 53.9, "PBE0-D3(BJ)": 61.0, "r²SCAN-D4": 60.7, "LC-ωPBE-D3(BJ)": 56.8, "ωB97M-V in C-PCM": 55.7}, {"member": "Si(OH)₃–OB(OH)₂", "note": "Associative.", "ωB97M-V": 53.5, "PBE0-D3(BJ)": 50.2, "r²SCAN-D4": 47.6, "LC-ωPBE-D3(BJ)": 53.5, "ωB97M-V in C-PCM": 55.7}, {"member": "Si(OH)₃–OB(OH)₃⁻", "note": "Associative.", "ωB97M-V": 64.6, "PBE0-D3(BJ)": 64.3, "r²SCAN-D4": 50.3, "LC-ωPBE-D3(BJ)": 64.6, "ωB97M-V in C-PCM": 68.1}, {"member": "Si(OH)₃–OPO(OH)₂", "note": "Associative.", "ωB97M-V": 50.3, "PBE0-D3(BJ)": 52.5, "r²SCAN-D4": 47.9, "LC-ωPBE-D3(BJ)": 48.3, "ωB97M-V in C-PCM": 44.3}, {"member": "Si(OH)₃–OAs(OH)₂", "note": "Associative.", "ωB97M-V": 63.0, "PBE0-D3(BJ)": 52.8, "r²SCAN-D4": 45.8, "LC-ωPBE-D3(BJ)": 57.5, "ωB97M-V in C-PCM": 53.7}, {"member": "Si(OH)₃–OGe(OH)₃", "note": "Associative.", "ωB97M-V": 54.6, "PBE0-D3(BJ)": 62.9, "r²SCAN-D4": 57.7, "LC-ωPBE-D3(BJ)": 58.2, "ωB97M-V in C-PCM": 61.0}, {"member": "Si(OH)₃–OSO₂OH", "note": "Associative.", "ωB97M-V": 34.0, "PBE0-D3(BJ)": 36.4, "r²SCAN-D4": 32.7, "LC-ωPBE-D3(BJ)": 32.6, "ωB97M-V in C-PCM": 46.2}], "agreement": {"margin": 4.0, "all methods": {"on_each_member's_sign": {"agree": 7, "disagree": 0}, "on_each_pair's_order": {"agree": 6, "disagree": 4, "too_close_to_tell": 11}}, "PBE0-D3(BJ) against ωB97M-V": {"on_each_member's_sign": {"agree": 7, "disagree": 0}, "on_each_pair's_order": {"agree": 9, "disagree": 2, "too_close_to_tell": 10}, "mean_difference": 0.886, "mean_absolute_difference_as_percent_of_the_mean_size": 9.0, "mean_absolute_difference_in_changes_between_members_as_percent_of_their_mean_size": 66.8}, "r²SCAN-D4 against ωB97M-V": {"on_each_member's_sign": {"agree": 7, "disagree": 0}, "on_each_pair's_order": {"agree": 7, "disagree": 4, "too_close_to_tell": 10}, "mean_difference": -4.46, "mean_absolute_difference_as_percent_of_the_mean_size": 13.6, "mean_absolute_difference_in_changes_between_members_as_percent_of_their_mean_size": 94.2}, "LC-ωPBE-D3(BJ) against ωB97M-V": {"on_each_member's_sign": {"agree": 7, "disagree": 0}, "on_each_pair's_order": {"agree": 12, "disagree": 0, "too_close_to_tell": 9}, "mean_difference": -0.343, "mean_absolute_difference_as_percent_of_the_mean_size": 4.1, "mean_absolute_difference_in_changes_between_members_as_percent_of_their_mean_size": 32.5}, "ωB97M-V in C-PCM against ωB97M-V": {"on_each_member's_sign": {"agree": 7, "disagree": 0}, "on_each_pair's_order": {"agree": 11, "disagree": 1, "too_close_to_tell": 9}, "mean_difference": 1.54, "mean_absolute_difference_as_percent_of_the_mean_size": 11.1, "mean_absolute_difference_in_changes_between_members_as_percent_of_their_mean_size": 76.9}}}, {"quantity": "the path's highest free energy above the separate reactants at 25 °C, in kJ/mol", "methods_and_checks": ["Each cluster is a free molecule, whose name gives the bond that breaks after a dash, or as atoms 1 and 2 of its SMILES, and one step's rate isn't a film's etch rate. The functionals' values are def2-TZVPD single points by PySCF 2.15.1, in SMD water unless another continuum is named, on B3LYP-D4's structures, which a learned potential proposed, and with B3LYP-D4's vibrations. Any CCSD(T) is Psi4 1.11's DLPNO, with MP2's correction to the basis limit and ωB97M-V's solvation. The separate reactants are the cluster alone, and the etchant with its waters, each at 1 mol/L but for water, which is pure. Every method's barrier is along the path whose top is the lowest found by ωB97M-V, though it may start from a minimum beside that path, and every method's highest free energy is on that same path, which needn't be the lowest by the other methods. These calculations missed their check against measurements. ωB97M-V's barriers are 13 kJ/mol (17%) off on average for molecules in water, and order 49 of 53 clearly different pairs rightly, but its differences are about as far off as the measured ones are large. Against films' etch rates it's 27 kJ/mol (30%) off for Si, Ge and their compounds, and 44 (54%) too low for metals' oxides. It orders only 24 of 35 clear pairs of films rightly, and wrongly makes nitride faster than silica in dilute HF, and Ge slower than Si in H₂O₂.", "Water's own path also runs in such a bath, so a barrier above water's doesn't mean that this etchant slows the step."], "members": [{"member": "Si(OH)₃–OSi(OH)₃", "ωB97M-V": 53.9, "PBE0-D3(BJ)": 50.7, "r²SCAN-D4": 44.5, "LC-ωPBE-D3(BJ)": 55.6, "ωB97M-V in C-PCM": 55.7}, {"member": "Si(OH)₃–OB(OH)₂", "ωB97M-V": 53.5, "PBE0-D3(BJ)": 50.2, "r²SCAN-D4": 44.7, "LC-ωPBE-D3(BJ)": 53.5, "ωB97M-V in C-PCM": 55.7}, {"member": "Si(OH)₃–OB(OH)₃⁻", "ωB97M-V": 64.6, "PBE0-D3(BJ)": 64.3, "r²SCAN-D4": 50.3, "LC-ωPBE-D3(BJ)": 64.6, "ωB97M-V in C-PCM": 68.1}, {"member": "Si(OH)₃–OPO(OH)₂", "ωB97M-V": -9.8, "PBE0-D3(BJ)": -19.6, "r²SCAN-D4": -25.5, "LC-ωPBE-D3(BJ)": -16.7, "ωB97M-V in C-PCM": -10.4}, {"member": "Si(OH)₃–OAs(OH)₂", "ωB97M-V": 63.0, "PBE0-D3(BJ)": 52.8, "r²SCAN-D4": 42.2, "LC-ωPBE-D3(BJ)": 57.5, "ωB97M-V in C-PCM": 53.7}, {"member": "Si(OH)₃–OGe(OH)₃", "ωB97M-V": 53.5, "PBE0-D3(BJ)": 52.3, "r²SCAN-D4": 43.1, "LC-ωPBE-D3(BJ)": 55.6, "ωB97M-V in C-PCM": 61.0}, {"member": "Si(OH)₃–OSO₂OH", "ωB97M-V": -59.6, "PBE0-D3(BJ)": -64.7, "r²SCAN-D4": -67.8, "LC-ωPBE-D3(BJ)": -63.8, "ωB97M-V in C-PCM": -43.4}], "agreement": {"margin": 4.0, "all methods": {"on_each_member's_sign": {"agree": 7, "disagree": 0}, "on_each_pair's_order": {"agree": 14, "disagree": 1, "too_close_to_tell": 6}}, "PBE0-D3(BJ) against ωB97M-V": {"on_each_member's_sign": {"agree": 7, "disagree": 0}, "on_each_pair's_order": {"agree": 14, "disagree": 0, "too_close_to_tell": 7}, "mean_difference": -4.73, "mean_absolute_difference_as_percent_of_the_mean_size": 9.2, "mean_absolute_difference_in_changes_between_members_as_percent_of_their_mean_size": 9.4}, "r²SCAN-D4 against ωB97M-V": {"on_each_member's_sign": {"agree": 7, "disagree": 0}, "on_each_pair's_order": {"agree": 14, "disagree": 0, "too_close_to_tell": 7}, "mean_difference": -12.5, "mean_absolute_difference_as_percent_of_the_mean_size": 24.5, "mean_absolute_difference_in_changes_between_members_as_percent_of_their_mean_size": 10.9}, "LC-ωPBE-D3(BJ) against ωB97M-V": {"on_each_member's_sign": {"agree": 7, "disagree": 0}, "on_each_pair's_order": {"agree": 14, "disagree": 0, "too_close_to_tell": 7}, "mean_difference": -1.83, "mean_absolute_difference_as_percent_of_the_mean_size": 5.7, "mean_absolute_difference_in_changes_between_members_as_percent_of_their_mean_size": 8.8}, "ωB97M-V in C-PCM against ωB97M-V": {"on_each_member's_sign": {"agree": 7, "disagree": 0}, "on_each_pair's_order": {"agree": 14, "disagree": 1, "too_close_to_tell": 6}, "mean_difference": 3.04, "mean_absolute_difference_as_percent_of_the_mean_size": 11.5, "mean_absolute_difference_in_changes_between_members_as_percent_of_their_mean_size": 18.2}}}]}